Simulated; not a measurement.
{"formula": "KBaCuH4", "space_group": "P2_1/m", "property": "orbital make-up of the electronic states", "method": {"name": "r²SCAN, with Löwdin's projections of the states", "program": "our DFT code", "known_error": "In our tests on 61 crystals, our DFT code and VASP agreed within 0.05 eV on a centre and 1 point on a share nine times in ten, but another choice of orbitals often changes a share by 10 to 60% of itself, and typically moves a centre by 0.1 eV, or by 0.3 for an early metal's d and 0.7 for a metal's p."}, "notes": ["Our DFT code projects the states on free atoms' orbitals, made orthogonal by Löwdin's method, and our own script averages over energy, so counts and shares are approximate.", "A shell's centre is the mean energy of the middle 80% of its filled states, over all its element's atoms, and its marks are the means around their 10% and 90% points. Its count includes its share of the bonds, so a formally empty shell has one too.", "Energies are from the valence-band top, and states are counted down to −12 eV, or −17 for K 3p and Ba 5p. A shell may have gaps between its marks, so its centre is a mean and needn't be a level. Weight in a distant band can pull a mark far out, and the centre too.", "The shares of the highest filled and the lowest empty state are means over any states that are degenerate with them. Those within 0.3 eV can differ, since a flatter band nearby can outweigh that state.", "The rest of the states lies in shells that aren't named, such as most elements' outer s, or in no orbital, as between the atoms. Most metals' empty p shells aren't projected on, so their neighbours' counts and shares take in part of that weight.", "The empty d shell of Ba is projected on for the shares, and not for the counts.", "The d shell of Ba is wide enough to take in part of the neighbours' states, so its weight in the filled states can be too high.", "These states are calculated without spin–orbit coupling, which would split Ba 5p.", "The remaining notes are on the crystal's structure and ground state.", "The gap in r²SCAN is typically 20 to 30% too narrow, by our tests."], "structure": {"cell": {"a": 5.805, "b": 5.808, "c": 7.635, "beta": 93.08}, "sites": [["K", "2e", 0.244, 0.25, 0.0957], ["Ba", "2e", 0.7686, 0.25, 0.5123], ["Cu", "2e", 0.2625, 0.25, 0.6988], ["H", "2e", 0.277, 0.25, 0.4823], ["H", "2e", 0.5145, 0.25, 0.7977], ["H", "4f", 0.0959, 0.0312, 0.7429]], "relaxed_in": "r²SCAN", "starting_structure": "a guess, made by putting other elements into another crystal's structure, and relaxing or resizing it with learned potentials"}, "values": {"filled_shells": {"K 3p": {"electrons_per_atom": 6.0, "centre_eV": -14.17, "lower_mark_eV": -14.2, "upper_mark_eV": -14.1}, "Ba 5p": {"electrons_per_atom": 6.0, "centre_eV": -12.67, "lower_mark_eV": -13.0, "upper_mark_eV": -12.1}, "Cu 3d": {"electrons_per_atom": 9.8, "centre_eV": -1.69, "lower_mark_eV": -3.4, "upper_mark_eV": -0.4}, "H 1s": {"electrons_per_atom": 1.5, "centre_eV": -2.68, "lower_mark_eV": -4.8, "upper_mark_eV": -0.4}}, "shares_within_0.3_eV_of_the_valence_band_top_percent": {"Cu 3d": 46, "H 1s": 40, "Ba 5d": 7, "the rest": 8}, "shares_within_0.3_eV_of_the_conduction_band_bottom_percent": {"Ba 5d": 66, "H 1s": 4, "Cu 3d": 3, "the rest": 28}, "shares_of_the_highest_filled_state_percent": {"H 1s": 47, "Cu 3d": 44, "Ba 5d": 3, "the rest": 7}, "shares_of_the_lowest_empty_state_percent": {"Ba 5d": 61, "Cu 3d": 3, "H 1s": 3, "the rest": 34}}, "ground_state": {"method": "r²SCAN", "program": "our DFT code", "energy_above_hull_meV_per_atom": 0, "magnetic_order": "none"}, "notes_on_the_results": {"notes": ["The highest energy at which K 3p holds most of the states is −14.06 eV, and the next band begins 0.95 eV above that. The highest energy at which Ba 5p holds most of the states is −12.31 eV, and the next band begins 6.65 eV above that.", "The remaining notes are on the crystal's structure and ground state.", "The crystal's relaxation began in space group P2_1 with 14 atoms in the primitive cell, and ended within 0.03 Å of the higher symmetry of space group P2_1/m."]}, "run_times": {"this_property": ["Our DFT code, r²SCAN single point with density of states, 2 runs (14 atoms, 100 k-points, 800-point k-mesh for the density of states): 34 to 78 s each on 16 vCPUs.", "Of these, the runs added for the analysis of the shells (methods run: r²SCAN) used 21 vCPU-minutes.", "Of these, the runs added for the analysis of the band edges (methods run: r²SCAN) used 9.1 vCPU-minutes.", "A calculation may also rest on runs that weren't added for it."]}}